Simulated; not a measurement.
{"material": "amorphous As₃₇Ga₁₂Te₂₈.₁Se₂₂.₉", "family": "chalcogenide glasses", "design": {"Ge": 0, "As": 37, "Sb": 0, "Si": 0, "Ga": 12, "chalcogens": {"Te": 55, "Se": 45}}, "nominal_atomic_percent": {"As": 37, "Ga": 12, "Te": 28.05, "Se": 22.95}, "method": "One small cell of this glass, which a learned potential quenched from the melt. r²SCAN-D3 in the DFT code relaxed the atoms without spin, in a cell whose volume the potential had set, and HSE06 was run on the result. A gap lies between a cell's highest filled and lowest empty levels at Γ. The gap without tail states leaves about four orbitals per hundred atoms out of each band. The formation energy is from the elements' crystals, with no correction. The quench is many orders of magnitude faster than any real melt's, and the glass has no hydrogen or pores, so a deposited film may be denser or lighter. This composition may crystallise or unmix when it is really melted. In tests r²SCAN-D3 lowered the potential's resting cells by 20 to 75 meV/atom, so the potential's structures are approximate.", "check_against_measurements": "None of these values has been checked against measurements.", "atoms_in_the_cell": {"As": 29, "Ga": 9, "Se": 18, "Te": 22}, "shows_crystalline_order": false, "formation_energy_ev_per_atom": -0.089, "r2scan_gap_ev": 0.215, "r2scan_gap_without_tail_states_ev": 1.315, "hse06_gap_ev": 0.315, "hse06_gap_without_tail_states_ev": 1.697, "relaxation": {"converged": true, "steps": 13, "energy_change_ev": -1.63, "largest_force_left_ev_per_angstrom": 0.04}, "structure_from_the_learned_potential": {"cubic_cell_side_angstrom": 13.329, "positions_angstrom": {"As": [[1.063, 3.637, 11.874], [12.157, 3.579, 5.911], [3.882, 0.32, 5.784], [1.512, 5.417, 3.695], [11.408, 5.51, 4.503], [12.771, 8.762, 3.04], [0.555, 9.644, 6.872], [2.822, 0.243, 3.551], [7.108, 7.377, 1.855], [5.225, 9.13, 12.27], [1.272, 2.093, 0.487], [6.341, 11.324, 6.741], [0.16, 0.259, 12.569], [3.104, 4.791, 12.769], [7.558, 7.982, 7.089], [6.613, 9.697, 0.956], [10.013, 1.282, 1.824], [4.763, 2.979, 12.396], [6.309, 0.119, 5.401], [4.231, 2.835, 9.966], [12.155, 10.049, 0.985], [3.736, 6.113, 2.771], [12.078, 11.0, 7.964], [12.893, 2.043, 4.085], [3.43, 1.041, 13.15], [1.914, 2.771, 3.785], [10.341, 8.844, 3.662], [6.569, 10.051, 10.389], [8.683, 8.795, 10.557]], "Ga": [[6.735, 1.227, 7.563], [1.823, 7.714, 11.366], [2.69, 10.435, 0.734], [10.79, 1.159, 8.051], [7.454, 0.703, 10.524], [10.088, 3.948, 10.318], [8.347, 4.068, 13.066], [4.499, 4.407, 5.857], [8.957, 4.477, 6.878]], "Se": [[12.653, 13.168, 7.189], [10.01, 2.398, 6.032], [9.066, 5.689, 4.814], [5.177, 0.589, 9.498], [10.531, 4.829, 12.521], [8.019, 2.594, 1.589], [11.814, 2.447, 9.732], [5.253, 4.469, 3.602], [3.501, 6.055, 10.799], [7.273, 9.64, 5.291], [9.201, 9.286, 8.271], [9.863, 5.663, 8.699], [7.83, 3.071, 10.832], [1.953, 2.112, 10.213], [1.735, 8.273, 0.371], [3.528, 6.468, 6.661], [8.691, 0.004, 8.557], [3.933, 11.178, 12.185]], "Te": [[13.174, 10.921, 10.402], [12.777, 6.834, 10.631], [3.877, 8.022, 4.644], [5.438, 8.407, 8.684], [4.811, 0.879, 2.035], [2.259, 9.716, 9.679], [11.723, 3.398, 2.149], [0.242, 5.666, 1.45], [0.415, 5.92, 8.246], [9.885, 10.946, 11.541], [0.34, 10.753, 4.491], [6.483, 3.881, 7.549], [4.61, 10.34, 2.573], [9.708, 7.43, 1.521], [2.386, 2.889, 6.376], [7.713, 12.445, 12.527], [10.143, 11.085, 2.339], [12.291, 7.485, 6.502], [6.625, 6.066, 12.978], [10.915, 0.848, 12.698], [0.575, 12.045, 1.372], [3.746, 11.086, 6.462]]}}, "structure_relaxed_by_dft": {"cubic_cell_side_angstrom": 13.329, "positions_angstrom": {"As": [[1.017, 3.47, 12.001], [12.251, 3.644, 5.985], [3.399, 0.052, 6.036], [1.734, 5.608, 3.25], [11.441, 5.352, 4.298], [12.615, 8.842, 3.272], [0.358, 9.857, 6.668], [2.593, 0.257, 3.694], [7.181, 7.342, 1.811], [5.399, 9.083, 12.199], [1.329, 2.07, 0.728], [5.981, 11.217, 6.816], [0.082, 0.252, 12.96], [3.037, 4.648, 12.814], [7.573, 8.09, 6.975], [6.804, 9.663, 0.87], [9.842, 1.409, 2.402], [4.748, 2.858, 12.547], [5.828, 0.021, 5.52], [4.215, 2.779, 10.143], [12.315, 9.857, 0.983], [3.951, 6.004, 2.186], [12.121, 11.114, 8.125], [12.915, 2.098, 4.153], [3.426, 0.936, 0.025], [1.958, 2.7, 3.798], [10.145, 8.841, 3.459], [6.793, 9.983, 10.354], [8.974, 8.822, 10.416]], "Ga": [[6.486, 1.333, 7.456], [1.968, 7.716, 11.458], [2.949, 10.541, 0.571], [10.779, 1.142, 8.108], [7.573, 0.796, 10.454], [10.086, 3.873, 10.369], [8.374, 4.031, 13.122], [4.562, 4.71, 5.62], [8.985, 4.511, 6.881]], "Se": [[12.727, 13.282, 7.309], [10.143, 2.448, 6.13], [9.152, 5.666, 4.795], [5.226, 0.609, 9.505], [10.555, 4.749, 12.556], [7.914, 2.538, 1.613], [11.56, 2.053, 10.089], [5.377, 4.551, 3.406], [3.545, 5.942, 10.861], [7.125, 9.767, 5.276], [9.171, 9.482, 8.081], [10.026, 5.574, 8.696], [7.738, 3.17, 10.796], [1.9, 2.07, 10.216], [2.082, 8.334, 0.471], [3.764, 6.971, 6.141], [8.529, 0.098, 8.316], [4.206, 11.182, 11.97]], "Te": [[0.037, 10.777, 10.443], [12.945, 6.732, 10.826], [3.15, 7.963, 3.876], [5.633, 8.184, 8.785], [4.734, 0.861, 2.327], [2.402, 9.616, 9.628], [11.624, 3.475, 2.236], [0.182, 5.811, 1.245], [0.885, 6.371, 8.422], [10.036, 11.004, 11.472], [12.381, 11.044, 4.732], [6.428, 4.009, 7.455], [4.885, 10.573, 2.387], [9.794, 7.193, 1.439], [2.632, 3.095, 6.356], [7.795, 12.406, 12.375], [10.172, 11.062, 1.986], [12.366, 7.552, 6.768], [6.574, 5.956, 13.014], [10.844, 0.656, 0.033], [0.71, 11.815, 1.507], [3.481, 10.66, 6.233]]}}, "run_times": ["a learned potential's quench at 0.5 K/ps in LAMMPS, 4 melts to a run, 4 runs (399 to 400 atoms): 5,647 to 7,575 s each on 4 vCPUs (AMD EPYC).", "a learned potential's quench of 6 small cells in LAMMPS (78 atoms): 193 s on 4 vCPUs (Intel Xeon).", "r²SCAN-D3 relaxation, 6 runs (78 to 82 atoms): 207 to 365 s each on 16 vCPUs (AMD EPYC, Intel Xeon).", "r²SCAN-D3 single point, 6 runs (78 to 82 atoms): 9 to 51 s each on 16 vCPUs (AMD EPYC, Intel Xeon).", "HSE06 single point, 6 runs (78 to 82 atoms): 29 to 51 s each on 16 vCPUs (AMD EPYC, Intel Xeon)."]}